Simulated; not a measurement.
{"title": "Electromigration barriers: the Sc interstitial in ScSi", "crystal": {"formula": "ScSi", "structure": "CrB type", "space group": "Cmcm (63)", "r²SCAN conventional cell's edges in Å, and its angles": [3.992, 9.892, 3.663, 90.0, 90.0, 90.0]}, "method": "Plane-wave PAW DFT in our DFT code, in a periodic cell of 96 sites, at the perfect crystal's lattice at 0 K, with no spin–orbit coupling or zero-point energy. The learned potential PET-MAD proposed the starting structures, and gives none of the values. Structures and vibrations are r²SCAN's, without spin, with 0.25 eV of Gaussian smearing and k-points about 0.25 Å⁻¹ apart. Energies are single points on an interpolated mesh that is three times as fine, extrapolated from 0.15 eV of smearing to none, each with a search for lower electronic and magnetic states at 0.39 Å⁻¹. PBEsol and RPBE take those structures, scaled to their own volumes of the crystal. The smooth cutoff's middle is 360 eV in r²SCAN and 360 eV in the others. Each energy is corrected to zero pressure, by r²SCAN's stress and bulk modulus.", "lab_check": "This method missed its lab check. The main method differed from the measured values of 12 energies of vacancies' formation and migration by 12% on average; 5 elements' activation energies of self-diffusion by 3% on average; 5 elements' diffusion coefficients at high temperatures by a factor of 6.9 on average (all too low); 7 tracers' activation energies in compounds by 27% on average (5 too high); and 4 tracers' diffusion coefficients in compounds by a factor of 110 on average (all too low). Those are in Al, Co, Cu, Mo, MoSi2, Ni2Si, Ni3Al, NiAl, TiAl and W, and we found no firm value for Ru, Rh or Ir. Only the compounds' tracers were outside our limits. Compounds were taken as exactly stoichiometric, though a slight excess of one element can move their energies by more than these misses.", "our_tests": "In r²SCAN, in five or six crystals of high symmetry, cells of over twice the size moved 24 single defects' formation energies by 2% on average (0.13 eV at most), and 10 vacancies' barriers by 2% (0.08 eV). One of those cells' 9 searches for an interstitial missed its lowest form, by 0.2 eV. Denser k-points moved such energies by under 1% on average, and prefactors by up to threefold. A second search, on another potential, repeated 20 of 20 defects' barriers, and VASP's single points differed on 13 by under 1% on average (0.04 eV at most). A search can still miss a lower form or route. ", "about": "As this defect travels it carries 1 Sc atom with it. A migration barrier is the highest saddle of the lowest route found on which the defect advances without end, over the lowest form that has the same atoms, which needn't lie on that route. How much it carries depends on its number too, so the activation energy adds its formation energy, with atoms taken from or given to the bulk. That is an effective energy at 300 °C, with the chemical potentials that the bulk's single defects set at the exact composition. Rates are from classical harmonic transition-state theory, with the forms in equilibrium with each other, and are poor for barriers under about 0.15 eV. All methods use r²SCAN's vibrations of all the free atoms, in which any mode under 1.0 THz counts as that, but for a saddle's unstable one. Diffusion is that of a walk on the listed hops. A hop with no prefactor of its own takes that of r²SCAN's limiting one, and a form with no vibrations of its own takes the entropy of r²SCAN's lowest. The walk's count of parallel paths can be threefold off. The temperatures stand for a working chip, an accelerated test and the hottest step in making its wiring, at zero pressure. The current's force isn't calculated here. Lengths are in Å, volumes in Å³, charges in e and moments in μB. Bader charges are rough, and are left out where the program found their basins unstable.", "search": {"about": "The potential tried the extra atom's hops, alone and in exchange with a neighbour. The defect could have at most two further misplaced atoms or empty sites, within about 5 Å. It sought no saddle over 7 eV. r²SCAN screened the likely hops by single points, and refined the lowest routes by climbing-image elastic bands.", "on the potential": {"forms": 3, "elastic bands": 77}, "in r²SCAN": {"single points": 11, "relaxations": 1, "elastic bands": 4}}, "effective formation energy of its lowest form, eV": {"r²SCAN": 5.76, "PBEsol": 5.45, "RPBE": 5.58, "spread": "0.31 eV, or 6% of their mean size"}, "supercell": [[-7.9832, 9.8915, 0.0], [7.9832, 9.8915, 0.0], [7.9832, 0.0, -10.9901]], "perfect crystal, in r²SCAN": {"Si": {"mean Bader charge": -1.47, "mean Bader volume": 24.4}, "Sc": {"mean Bader charge": 1.47, "mean Bader volume": 11.7}}, "forms, with energies over each method's lowest": [{"form": 1, "energy, eV": {"r²SCAN": 0.0, "PBEsol": 0.0, "RPBE": 0.0}, "in r²SCAN": {"parts": [{"part": "Sc interstitial", "neighbours": {"Sc": "2 at 2.44, 2 at 2.58", "Si": "2 at 2.58, 2 at 2.61"}, "Bader charge": 0.77, "Bader volume": 12.1}], "structure": {"elements, in order": "Si48Sc49", "positions": [[-1.9959, 10.662, -0.9335], [-1.9959, 9.08, -2.7628], [5.9874, 10.7257, -8.2426], [5.9874, 9.1017, -10.0711], [8.0051, 15.605, -8.2426], [7.9803, 14.0266, -10.1101], [7.9871, 5.758, -8.2425], [7.9911, 4.1581, -10.062], [2.0108, 10.6915, -4.5641], [2.0472, 9.1169, -6.3831], [1.9807, 10.6915, -0.931], [1.9958, 9.0867, -2.7476], [9.9285, 10.738, -8.2426], [9.9276, 9.1169, -10.1021], [3.9377, 15.5986, -4.5125], [3.9945, 14.0266, -6.3751], [3.9876, 15.6277, -0.9105], [3.9803, 14.0064, -2.713], [3.9877, 5.758, -8.2426], [3.9837, 4.1581, -10.062], [2.0463, 10.738, -8.2426], [2.0472, 9.1169, -10.1021], [3.9875, 5.7362, -4.5845], [3.9837, 4.1581, -6.4231], [3.9377, 5.707, -0.9825], [3.9802, 4.1148, -2.782], [3.9697, 15.605, -8.2426], [3.9945, 14.0266, -10.11], [5.9874, 10.6621, -4.5616], [5.9874, 9.1017, -6.414], [5.9874, 10.7204, -0.9314], [5.9874, 9.0801, -2.7324], [5.9874, 0.7537, -8.2426], [13.9706, 9.1251, -10.1271], [0.0538, 5.707, -4.5125], [7.9803, 14.0266, -6.3751], [0.004, 5.7363, -0.9105], [0.0113, 4.1148, -2.713], [0.004, 15.6277, -4.5845], [7.9911, 4.1581, -6.4231], [0.0538, 15.5985, -0.9826], [0.0113, 14.0063, -2.7821], [9.964, 10.6915, -4.5642], [9.9276, 9.1169, -6.3831], [-5.9724, 10.6915, -0.931], [1.9958, 18.9782, -2.7476], [-1.9959, 10.7204, -4.5637], [-1.9958, 9.125, -6.3583], [-1.9958, 13.4282, -0.9634], [-1.9959, 6.2973, -2.7353], [5.9874, 13.5285, -8.2426], [5.9874, 6.3253, -10.073], [-1.9959, 7.3184, -8.2428], [7.9649, 11.2735, -10.0939], [7.9792, 8.5341, -8.2426], [8.0027, 1.3937, -10.0825], [1.9936, 13.4473, -4.5822], [1.997, 6.3347, -6.396], [1.998, 13.4473, -0.9128], [1.9958, 6.3157, -2.7475], [9.951, 13.4918, -8.2426], [9.9777, 6.3347, -10.0891], [3.9711, 18.4021, -4.5762], [4.0099, 11.2736, -6.3914], [-3.9775, 8.5084, -0.9294], [3.9895, 11.2505, -2.7352], [3.9956, 8.5341, -8.2426], [11.9554, 11.2852, -10.0825], [2.0238, 13.4918, -8.2426], [9.9803, 16.2262, -10.0891], [4.0057, 8.5085, -4.5657], [3.9721, 1.3936, -6.4027], [3.9711, 8.5107, -0.919], [-3.9937, 11.2505, -2.7599], [11.768, 8.659, -8.2426], [4.0099, 11.2735, -10.0938], [5.9874, 13.4283, -4.5317], [5.9874, 6.3253, -6.4121], [-1.9958, 3.5728, -0.8911], [5.9874, 6.2973, -2.7598], [5.9874, 3.5711, -8.2425], [5.9874, 16.114, -10.4234], [0.0205, 8.5107, -4.5762], [7.9649, 11.2736, -6.3914], [-0.0142, 8.5084, -0.9294], [7.9853, 11.2505, -2.7352], [7.969, 8.5085, -4.5657], [0.0194, 11.2851, -6.4027], [0.0205, 18.4021, -0.919], [0.002, 11.2505, -2.76], [1.9979, 3.5558, -4.5822], [1.9945, 16.2262, -6.396], [1.9936, 3.5558, -0.9128], [1.9958, 16.2072, -2.7475], [5.9874, 3.5728, -4.604], [5.9874, 16.1141, -6.062], [0.2067, -1.2325, 2.7475]]}}}], "hops, with energies likewise": [{"hop": 1, "from form": 1, "to form": 1, "moves": ["Sc goes 2.24 Å, from off the sites to Sc's site", "Sc goes 2.24 Å, from Sc's site to off the sites"], "saddle, eV": {"r²SCAN": 0.82, "PBEsol": 0.81, "RPBE": 0.71}, "r²SCAN Vineyard prefactor from form 1, THz": 2.9}, {"hop": 2, "from form": 1, "to form": 1, "moves": ["Sc goes 1.84 Å, from off the sites to Sc's site", "Sc goes 1.84 Å, from Sc's site to off the sites"], "saddle, eV": {"r²SCAN": 0.88, "PBEsol": 0.85, "RPBE": 0.77}, "r²SCAN Vineyard prefactor from form 1, THz": 2.7}, {"hop": 3, "from form": 1, "to form": 1, "moves": ["Sc goes 2.72 Å along about ⟨10-1⟩", "Sc swings aside and back"], "saddle, eV": {"r²SCAN": 1.05, "PBEsol": 1.04, "RPBE": 0.94}}, {"hop": 4, "from form": 1, "to form": 1, "moves": ["Sc goes 2.79 Å along about ⟨01-1⟩, from Sc's site to Sc's site", "Sc goes 2.03 Å, from off the sites to Sc's site", "Sc goes 2.03 Å, from Sc's site to off the sites"], "saddle, eV": {"r²SCAN": 1.72, "PBEsol": 1.77, "RPBE": 1.51}, "r²SCAN Vineyard prefactor from form 1, THz": 21.0}], "directions": {"along a": {"the hops in one period of r²SCAN's route, each in some orientation and sense": [1], "limiting hop": {"r²SCAN": 1, "PBEsol": 1, "RPBE": 1}, "migration barrier, eV": {"r²SCAN": 0.82, "PBEsol": 0.81, "RPBE": 0.71, "spread": "0.11 eV, or 15% of their mean size"}, "activation energy, with its formation, eV": {"r²SCAN": 6.59, "PBEsol": 6.27, "RPBE": 6.29, "spread": "0.32 eV, or 5% of their mean size"}, "r²SCAN migration volume": 5.2, "rates": {"r²SCAN unstable mode, i THz": 2.3, "r²SCAN Vineyard prefactor from form 1, in the fixed cell, THz": 2.9, "prefactor with thermal expansion, as used, THz": 10.0, "log10 of the passages over one such saddle each way, per second, over the number of defects in the lowest form": {"100 °C": {"r²SCAN": 1.9, "PBEsol": 2.0, "RPBE": 3.4, "spread": 1.5}, "300 °C": {"r²SCAN": 5.8, "PBEsol": 5.9, "RPBE": 6.8, "spread": 1.0}, "400 °C": {"r²SCAN": 6.8, "PBEsol": 6.9, "RPBE": 7.7, "spread": 0.9}}}, "log10 of the defect's own diffusion coefficient at 300 °C, in cm²/s": {"r²SCAN": -9.0, "PBEsol": -8.9, "RPBE": -8.0}, "limiting saddle, in r²SCAN": {"moving atoms": [{"element": "Sc", "off the straight line": 0.12, "neighbours": {"Sc": "1 at 2.18, 2 at 2.86", "Si": "2 at 2.48, 1 at 2.71, 1 at 2.74"}, "Bader charge": 0.85, "Bader volume": 12.9}, {"element": "Sc", "off the straight line": 0.12, "neighbours": {"Sc": "1 at 2.18, 2 at 2.86", "Si": "2 at 2.48, 1 at 2.71, 1 at 2.74"}, "Bader charge": 0.85, "Bader volume": 12.9}], "structure": {"elements, in order": "Si48Sc49", "positions": [[-1.9697, 10.672, -0.9433], [-1.9724, 9.0997, -2.796], [6.0232, 10.6859, -8.2426], [6.029, 9.087, -10.0974], [7.9832, 15.5594, -8.2426], [7.9832, 14.0102, -10.0992], [7.9832, 5.7041, -8.2426], [7.9832, 4.1022, -10.0709], [2.0046, 10.7531, -4.5641], [2.2107, 9.1602, -6.2771], [1.9697, 10.6719, -0.9432], [1.9724, 9.0996, -2.796], [9.9432, 10.6859, -8.2426], [9.9374, 9.087, -10.0973], [3.9627, 15.6237, -4.5577], [3.9902, 14.0515, -6.4187], [4.0205, 15.6238, -0.9375], [3.9916, 14.0228, -2.7475], [3.9942, 5.7696, -8.2427], [3.993, 4.1599, -10.0665], [2.1231, 10.6901, -8.2427], [2.211, 9.1603, -10.2087], [4.0203, 5.7324, -4.5577], [3.9929, 4.1601, -6.4187], [3.9628, 5.7324, -0.9373], [3.9916, 4.1315, -2.7476], [3.989, 15.6611, -8.2425], [3.9903, 14.0516, -10.0665], [6.0135, 10.6719, -4.5518], [6.0289, 9.087, -6.3878], [5.9785, 10.7531, -0.9309], [6.0108, 9.0997, -2.6992], [5.86, 0.7986, -8.2425], [13.7557, 9.1601, -10.2081], [0.0, 5.732, -4.5596], [7.9832, 14.0101, -6.386], [0.0, 5.7217, -0.9091], [0.0, 4.1438, -2.7412], [-0.0001, 15.6132, -4.586], [7.9832, 4.1022, -6.4143], [-0.0001, 15.6235, -0.9356], [-0.0001, 14.0353, -2.7539], [9.9529, 10.672, -4.5519], [9.9374, 9.087, -6.3878], [-5.9785, 10.7534, -0.9311], [1.9723, 18.9912, -2.6991], [-2.0048, 10.7534, -4.5639], [-2.2111, 9.1603, -6.2765], [-2.0013, 13.4505, -0.9327], [-1.9866, 6.3154, -2.7585], [6.002, 13.459, -8.2425], [5.9972, 6.3024, -10.0707], [-1.0903, 8.1526, -8.2418], [7.9832, 11.2599, -10.0903], [7.9831, 8.4967, -8.2426], [7.9832, 1.2531, -9.986], [1.9983, 13.4713, -4.583], [2.0521, 6.2698, -6.3117], [2.0012, 13.4504, -0.9327], [1.9865, 6.3154, -2.7585], [9.9644, 13.459, -8.2426], [9.9693, 6.3024, -10.0707], [3.9099, 18.3993, -4.5049], [4.0663, 11.2929, -6.3807], [-3.9099, 8.5078, -0.9902], [3.9916, 11.2704, -2.7475], [4.0941, 8.5353, -8.2426], [11.9002, 11.2928, -10.1045], [2.0007, 13.4241, -8.2426], [10.0356, 16.161, -10.1738], [4.073, 8.5078, -4.5051], [3.9168, 1.4015, -6.3806], [3.9101, 8.5078, -0.99], [-3.9917, 11.2705, -2.7475], [11.8723, 8.5354, -8.2426], [4.0664, 11.2929, -10.1046], [5.982, 13.4504, -4.5624], [5.9971, 6.3025, -6.4146], [-1.9984, 3.5798, -0.9121], [5.9966, 6.3155, -2.7366], [5.9824, 3.5326, -8.2426], [5.931, 16.1613, -10.1736], [-0.0001, 8.51, -4.6681], [7.9832, 11.2599, -6.3948], [0.0, 8.5006, -0.9506], [7.9832, 11.2689, -2.7252], [7.9832, 8.5006, -4.5444], [-0.0001, 11.1446, -6.4992], [0.0, 18.4015, -0.8271], [0.0, 11.2689, -2.7698], [2.0012, 3.559, -4.5624], [1.986, 16.1939, -6.4145], [1.9984, 3.58, -0.9121], [1.9865, 16.2069, -2.7366], [5.9847, 3.58, -4.583], [5.9308, 16.161, -6.3114], [1.0904, -1.739, 2.7467]]}}}, "along b": {"the hops in one period of r²SCAN's route, each in some orientation and sense": [4, 3], "limiting hop": {"r²SCAN": 4, "PBEsol": 4, "RPBE": 4}, "migration barrier, eV": {"r²SCAN": 1.72, "PBEsol": 1.77, "RPBE": 1.51, "spread": "0.26 eV, or 16% of their mean size"}, "activation energy, with its formation, eV": {"r²SCAN": 7.48, "PBEsol": 7.22, "RPBE": 7.09, "spread": "0.39 eV, or 5% of their mean size"}, "r²SCAN migration volume": 9.5, "rates": {"r²SCAN unstable mode, i THz": 2.7, "r²SCAN Vineyard prefactor from form 1, in the fixed cell, THz": 21.0, "prefactor with thermal expansion, as used, THz": 220.0, "log10 of the passages over one such saddle each way, per second, over the number of defects in the lowest form": {"100 °C": {"r²SCAN": -8.9, "PBEsol": -9.5, "RPBE": -6.0, "spread": 3.5}, "300 °C": {"r²SCAN": -0.8, "PBEsol": -1.2, "RPBE": 1.1, "spread": 2.3}, "400 °C": {"r²SCAN": 1.5, "PBEsol": 1.1, "RPBE": 3.1, "spread": 2.0}}}, "log10 of the defect's own diffusion coefficient at 300 °C, in cm²/s": {"r²SCAN": -15.4, "PBEsol": -15.8, "RPBE": -13.5}, "limiting saddle, in r²SCAN": {"moving atoms": [{"element": "Sc", "off the straight line": 0.65, "neighbours": {"Sc": "2 at 2.42", "Si": "2 at 2.44, 2 at 2.84, 2 at 3.01"}, "Bader charge": 0.99, "Bader volume": 11.7, "moment": 0.33}, {"element": "Sc", "off the straight line": 0.37, "neighbours": {"Sc": "1 at 2.42, 1 at 2.92", "Si": "1 at 2.57, 1 at 2.60, 1 at 2.79, 1 at 2.92, 1 at 3.10"}, "Bader charge": 1.14, "Bader volume": 12.7, "moment": 0.23}, {"element": "Sc", "off the straight line": 0.37, "neighbours": {"Sc": "1 at 2.42, 1 at 2.92", "Si": "1 at 2.57, 1 at 2.60, 1 at 2.79, 1 at 2.92, 1 at 3.10"}, "Bader charge": 1.14, "Bader volume": 12.7, "moment": 0.23}], "structure": {"elements, in order": "Si48Sc49", "positions": [[-1.9821, 10.6982, -0.91], [-1.9735, 9.1337, -2.7502], [6.0097, 10.6493, -8.2399], [6.0012, 9.0849, -10.0801], [8.078, 15.6222, -8.3475], [7.9941, 13.984, -10.094], [7.9888, 5.7411, -8.2524], [7.9292, 4.1744, -10.125], [2.0151, 10.699, -4.5742], [2.0083, 9.0962, -6.4021], [2.0098, 10.6866, -0.9175], [2.0051, 9.0945, -2.7475], [9.9883, 10.6886, -8.2425], [9.993, 9.0964, -10.0726], [3.607, 16.0044, -4.2351], [3.6069, 13.67, -6.7552], [3.9971, 15.5978, -0.9284], [4.0937, 14.0773, -2.8564], [3.9887, 5.7422, -8.2467], [3.9916, 4.1384, -10.0731], [2.0116, 10.6443, -8.2573], [2.0299, 9.0755, -10.0933], [3.9696, 5.7339, -4.5796], [3.9696, 4.1576, -6.4105], [3.9916, 5.7531, -0.9171], [3.9886, 4.1493, -2.7434], [4.0937, 15.5974, -8.1338], [3.9971, 14.0766, -10.0617], [6.0186, 10.4853, -4.5607], [6.0162, 9.013, -6.4331], [5.9949, 10.6751, -0.922], [6.0021, 9.0106, -2.7073], [6.0021, 0.8809, -8.2827], [13.9781, 9.1078, -10.068], [-0.0709, 5.7297, -4.5802], [7.9122, 14.0533, -6.4099], [0.0108, 5.799, -0.8961], [0.0948, 4.1609, -2.6426], [-0.0052, 15.6264, -4.5744], [7.978, 4.1566, -6.4157], [-0.054, 15.6085, -0.8651], [0.0056, 14.0419, -2.7377], [9.9915, 10.6868, -4.588], [9.9983, 9.084, -6.4159], [-5.9534, 10.7076, -0.8968], [2.0116, 19.0302, -2.7327], [-1.9671, 10.7701, -4.557], [-1.9646, 9.2976, -6.4294], [-2.0104, 13.4587, -0.9092], [-1.9846, 6.3598, -2.7041], [5.9986, 13.4232, -8.2861], [5.9729, 6.3243, -10.0809], [-1.6984, 6.7698, -6.774], [7.9961, 11.2481, -10.075], [8.0084, 8.4991, -8.2519], [7.988, 1.3699, -10.0987], [2.0303, 13.5039, -4.5776], [1.9754, 6.3305, -6.4181], [2.0223, 13.4538, -0.9331], [1.9873, 6.3265, -2.7494], [9.9706, 13.4566, -8.2407], [10.0055, 6.3292, -10.057], [4.0498, 18.5071, -4.6032], [4.0498, 11.1675, -6.3869], [-3.9682, 8.5178, -0.9204], [4.0087, 11.2477, -2.7342], [3.9973, 8.4973, -8.254], [11.9813, 11.2681, -10.0849], [1.8186, 13.385, -8.4329], [10.0215, 16.1992, -10.1172], [3.9932, 8.4755, -4.5662], [3.9932, 1.416, -6.4238], [3.9981, 8.5149, -0.9051], [-3.9859, 11.2858, -2.7361], [11.9918, 8.5353, -8.2559], [4.015, 11.2653, -10.0697], [6.2848, 13.0132, -4.216], [5.984, 6.2912, -6.4164], [-2.0003, 3.5607, -0.9224], [5.9845, 6.2877, -2.7441], [5.9845, 3.6038, -8.246], [5.983, 16.2223, -10.0678], [0.006, 8.5451, -4.5784], [7.9892, 11.238, -6.4117], [0.0129, 8.5349, -0.915], [8.0362, 11.2322, -2.7024], [8.0128, 8.4783, -4.571], [0.0295, 11.3047, -6.419], [0.0048, 18.4131, -0.8914], [0.0251, 11.2839, -2.7382], [1.9753, 3.561, -4.5721], [2.0303, 16.1706, -6.4126], [2.0382, 3.5838, -0.8729], [1.8187, 16.2895, -2.5573], [5.9839, 3.6003, -4.5737], [5.3356, 14.837, -5.495], [0.053, -1.3407, 2.7023]]}}}, "along c": {"the hops in one period of r²SCAN's route, each in some orientation and sense": [2], "limiting hop": {"r²SCAN": 2, "PBEsol": 2, "RPBE": 2}, "migration barrier, eV": {"r²SCAN": 0.88, "PBEsol": 0.85, "RPBE": 0.77, "spread": "0.11 eV, or 14% of their mean size"}, "activation energy, with its formation, eV": {"r²SCAN": 6.64, "PBEsol": 6.3, "RPBE": 6.35, "spread": "0.34 eV, or 5% of their mean size"}, "r²SCAN migration volume": 3.5, "rates": {"r²SCAN unstable mode, i THz": 2.7, "r²SCAN Vineyard prefactor from form 1, in the fixed cell, THz": 2.7, "prefactor with thermal expansion, as used, THz": 6.5, "log10 of the passages over one such saddle each way, per second, over the number of defects in the lowest form": {"100 °C": {"r²SCAN": 0.9, "PBEsol": 1.3, "RPBE": 2.4, "spread": 1.5}, "300 °C": {"r²SCAN": 5.1, "PBEsol": 5.3, "RPBE": 6.0, "spread": 0.9}, "400 °C": {"r²SCAN": 6.2, "PBEsol": 6.4, "RPBE": 7.1, "spread": 0.9}}}, "log10 of the defect's own diffusion coefficient at 300 °C, in cm²/s": {"r²SCAN": -9.8, "PBEsol": -9.6, "RPBE": -8.8}, "limiting saddle, in r²SCAN": {"moving atoms": [{"element": "Sc", "off the straight line": 0.11, "neighbours": {"Sc": "1 at 2.18, 1 at 2.74, 2 at 2.94", "Si": "2 at 2.51, 1 at 2.78"}, "Bader charge": 0.87, "Bader volume": 12.7}, {"element": "Sc", "off the straight line": 0.11, "neighbours": {"Sc": "1 at 2.18, 1 at 2.74, 2 at 2.94", "Si": "2 at 2.51, 1 at 2.78"}, "Bader charge": 0.87, "Bader volume": 12.7}], "structure": {"elements, in order": "Si48Sc49", "positions": [[-1.9958, 10.6636, -0.9319], [-1.9959, 9.0454, -2.7797], [5.9873, 10.714, -8.2511], [5.9874, 9.0942, -10.0738], [8.142, 15.5826, -8.3804], [8.002, 13.9779, -10.1378], [7.9796, 5.7568, -8.2443], [7.9879, 4.1351, -10.0513], [2.0224, 10.7125, -4.5728], [2.0316, 9.1336, -6.411], [1.9958, 10.674, -0.9158], [2.0184, 9.0938, -2.7385], [9.9524, 10.7123, -8.249], [9.9563, 9.0938, -10.0834], [3.8329, 15.5827, -4.4413], [4.0518, 14.1699, -6.4108], [3.9754, 15.6066, -0.9014], [3.9727, 13.9779, -2.684], [3.9953, 5.7567, -8.2443], [3.9868, 4.1352, -10.0512], [2.0224, 10.7126, -8.249], [2.0185, 9.094, -10.0833], [3.9952, 5.7568, -4.5774], [3.9821, 4.1795, -6.4109], [3.9754, 5.7151, -0.9303], [3.9868, 4.1351, -2.7705], [3.8336, 15.5827, -8.3808], [3.9728, 13.9777, -10.1378], [5.9874, 10.714, -4.5707], [5.9874, 9.1268, -6.4109], [5.9874, 10.6635, -0.8998], [5.9874, 9.0942, -2.748], [5.9872, 0.8354, -8.258], [13.9706, 9.0453, -10.0421], [0.1579, 5.6908, -4.4411], [7.923, 14.1697, -6.411], [0.0161, 5.7151, -0.9014], [0.0187, 4.0862, -2.6839], [-0.0037, 15.6482, -4.5774], [7.9927, 4.1795, -6.4109], [0.0161, 15.6067, -0.9303], [0.0048, 14.0267, -2.7705], [9.9524, 10.7125, -4.5728], [9.9432, 9.1335, -6.4109], [-5.9875, 10.674, -0.9159], [1.9731, 18.9854, -2.7385], [-1.9957, 10.7269, -4.5639], [-1.9957, 9.1894, -6.4109], [-1.9958, 13.4365, -0.9567], [-1.996, 6.2671, -2.6049], [5.9874, 13.4883, -8.2954], [5.9874, 6.3126, -10.077], [-1.9952, 6.6308, -7.5009], [7.9772, 11.2526, -10.0942], [7.9742, 8.5318, -8.2415], [7.9853, 1.36, -10.0734], [1.9955, 13.4687, -4.5812], [1.9969, 6.3637, -6.4109], [1.9958, 13.4269, -0.9158], [2.0484, 6.323, -2.6944], [9.9793, 13.4686, -8.2406], [9.9263, 6.3229, -10.1274], [3.924, 18.4812, -4.5717], [4.0136, 11.3287, -6.4109], [-3.9842, 8.506, -0.9219], [3.9976, 11.2526, -2.7275], [4.0006, 8.5318, -8.2415], [11.9725, 11.2515, -10.0734], [1.9956, 13.469, -8.2407], [10.0317, 16.2146, -10.1273], [4.0005, 8.5318, -4.5803], [3.9744, 1.4126, -6.411], [3.999, 8.5059, -0.9098], [-3.9938, 11.2514, -2.7485], [11.9074, 8.5895, -8.2501], [3.9976, 11.2525, -10.0943], [5.9874, 13.4884, -4.5263], [5.9874, 6.345, -6.4108], [-1.9959, 3.5449, -0.8749], [5.9874, 6.3126, -2.7448], [5.9874, 3.5861, -8.2298], [5.9875, 16.1586, -10.2169], [0.0675, 8.5896, -4.5718], [7.9612, 11.3286, -6.4109], [-0.0076, 8.506, -0.9219], [7.9772, 11.2524, -2.7275], [7.9742, 8.5318, -4.5803], [0.0172, 11.3042, -6.4109], [-0.0075, 18.3975, -0.9099], [0.0022, 11.2515, -2.7485], [1.9959, 3.5773, -4.581], [1.9947, 16.2552, -6.4108], [1.9958, 3.5353, -0.9158], [1.9431, 16.2145, -2.6944], [5.9874, 3.5861, -4.5919], [5.9869, 16.5222, -5.3209], [0.0677, -1.3018, 2.7399]]}}}}, "for reference, copper's vacancy, calculated alike": {"migration barrier, eV": {"r²SCAN": 0.81, "PBEsol": 0.82, "RPBE": 0.69}, "activation energy, with its formation, eV": {"r²SCAN": 1.96, "PBEsol": 2.07, "RPBE": 1.68}}, "doubts": ["Some of these results are doubtful; see the notes after them."], "notes_on_the_results": {"doubts": ["The search found other magnetic states, lower by up to 0.04 eV in r²SCAN. Their energies are used, but their structures weren't relaxed again. r²SCAN tends to overstate metals' magnetism."]}, "run_times": ["r²SCAN relaxation of the crystal, and its stresses in each functional, in our DFT code (4 atoms): 109 s on 16 vCPUs (AMD EPYC).", "r²SCAN relaxation in our DFT code, 2 runs (96 to 97 atoms): 16 to 75 s each on 16 vCPUs (AMD EPYC).", "r²SCAN single point, with a search for lower electronic states, in our DFT code, 2 runs (96 to 97 atoms): 247 s each on 16 vCPUs (AMD EPYC).", "PBEsol single point, with a search for lower electronic states, in our DFT code, 2 runs (96 to 97 atoms): 124 to 143 s each on 16 vCPUs (AMD EPYC).", "RPBE single point, with a search for lower electronic states, in our DFT code, 2 runs (96 to 97 atoms): 126 to 152 s each on 16 vCPUs (AMD EPYC).", "r²SCAN vibrations in our DFT code, 6 runs (96 to 97 atoms): 11 to 194 s each on one H200.", "search for forms and paths on a learned potential (97 atoms): 1,930 s on 16 vCPUs (AMD EPYC).", "r²SCAN single points on proposed structures in our DFT code, 2 runs (97 atoms): 136 to 177 s each on 16 vCPUs (AMD EPYC).", "r²SCAN climbing-image elastic band in our DFT code, 4 runs (97 atoms): 283 to 464 s each on 16 vCPUs (AMD EPYC).", "r²SCAN single point, with a search for lower electronic states, in our DFT code, 4 runs (97 atoms): 16 to 22 s each on one H200.", "PBEsol single point, with a search for lower electronic states, in our DFT code, 4 runs (97 atoms): 12 to 23 s each on one H200.", "RPBE single point, with a search for lower electronic states, in our DFT code, 4 runs (97 atoms): 12 to 17 s each on one H200."]}